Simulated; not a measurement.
{"subject": "Segregation of Zr to the Σ3 (111)[1-10] symmetric tilt boundary of Cu (fcc)", "series": ["Guests at the Σ3 (111)[1-10] symmetric tilt boundary of Cu (fcc), in which the guest changes", "Zr at the grain boundaries of Cu (fcc), in which the boundary changes", "Zr at the Σ3 (111)[1-10] symmetric tilt boundary of fcc metals, in which the host changes"], "method": "Plane-wave PAW r²SCAN, at a cutoff of 450 eV, with no spin–orbit coupling, zero-point energy or entropy. The periodic cell has 144 sites and one guest for every 0.66 nm² of the boundary, 8.8 Å from its images. Its size is fixed, and its second boundary, whose atoms are held, is 12.4 Å away. The learned potential PET-MAD proposed forms at the boundary from 15 starts. r²SCAN relaxed 2 of those forms, mostly the likeliest to be lowest. The perfect crystal, in a cell of 108 sites, was searched likewise. The starts had the guest both on sites and in holes, and an atom that it replaces goes to the perfect crystal. A guest beside a vacancy wasn't tried, and a large one may lie lower there. Relaxations ran to 0.015 eV/Å, looser than the program's default, on 6 k-points with a Gaussian smearing of 0.25 eV. Each energy is a single point on 35 k-points, at a smearing of 0.15 eV, with a search for lower electronic states, extrapolated to no smearing. In those the program solves a few k-points and interpolates to the rest, which isn't its default, and the search's trials take a coarser mesh. The other cells' meshes are about as dense. The other methods are such single points on r²SCAN's lowest structures, scaled to their own volume of Cu: PBEsol (360 eV, lengths × 0.9964) and RPBE (360 eV, lengths × 1.0269). Neighbours are an element's atoms up to 1.25 times as far as its nearest. A segregation energy is a form's energy less that of the guest's lowest form in the perfect crystal, so a negative one means that the boundary binds it. Whether the guest would dissolve or precipitate isn't tested.", "known_errors": "In our tests on 14 cases in metals, twice the area moved the lowest segregation energy by 0.04 eV on average (6% of the mean size, and at most 0.20 eV), and the change in the work of separation by 0.05 eV on average (5% of the mean size, and at most 0.39 eV). Harder searches on other potentials found a form over 0.05 eV lower, in the bulk or at the boundary, in none of 40 random cases, and on the faces in 1 of 40.", "lab_check": "This sort missed its lab check, of segregation energies in metals. Differences between guests' enthalpies in one metal were off by 0.43 eV, or 139% of their measured size. The median of three of our higher-energy boundaries stood for a polycrystal. Ours is the lowest site's energy at 0 K, while a measurement is made hot, and averages over many sites.", "clean_boundary": {"method": "r²SCAN", "crystal": "fcc", "sigma": 3, "disorientation_deg": 60.0, "energy_J_m2": 0.024, "excess_volume_A": -0.0, "work_of_separation_J_m2": 3.15, "roomiest_hole_radius_A": 1.79, "roomiest_hole_radius_in_the_bulk_A": 1.79, "repeat_in_coincidence_cells": 1, "found_by": "A search of 3,379 trials on interatomic potentials, ranked by the learned PET-MAD, varied the grains' slide, the boundary's number of atoms and its repeat, at the crystal's composition. r²SCAN relaxed the lowest candidates, and this is the lowest of those that ended soundly, or the simplest that ties with it."}, "in_the_perfect_crystal": [{"form": "in place of Cu", "r²SCAN": {"site_without_the_guest": {"neighbours": "12 Cu at a mean 2.53 Å", "Voronoi_volume_A3": 11.4}, "guest_to_neighbours_A": {"Cu": [2.63, 2.63, 2.63, 2.63, 2.63, 2.63, 2.63, 2.63, 2.63, 2.63, 2.63, 2.63]}, "guest_Voronoi_volume_A3": 12.9, "largest_move_of_the_host_A": 0.11, "guest_Bader_charge_e": 1.51}}], "at_the_boundary": [{"form": "in place of Cu, 2.1 Å from the plane", "such_places_per_nm2": 36.13, "r²SCAN": {"site_without_the_guest": {"neighbours": "12 Cu at a mean 2.53 Å", "Voronoi_volume_A3": 11.4}, "guest_to_neighbours_A": {"Cu": [2.62, 2.62, 2.62, 2.62, 2.62, 2.62, 2.63, 2.64, 2.64, 2.64, 2.65, 2.65]}, "guest_Voronoi_volume_A3": 12.9, "largest_move_of_the_host_A": 0.14, "guest_Bader_charge_e": 1.51, "segregation_energy_eV": 0.05}}, {"form": "in place of Cu, on the plane", "such_places_per_nm2": 18.06, "r²SCAN": {"site_without_the_guest": {"neighbours": "12 Cu at a mean 2.53 Å", "Voronoi_volume_A3": 11.4}, "guest_to_neighbours_A": {"Cu": [2.62, 2.62, 2.62, 2.62, 2.62, 2.62, 2.65, 2.65, 2.65, 2.65, 2.65, 2.65]}, "guest_Voronoi_volume_A3": 12.9, "largest_move_of_the_host_A": 0.14, "guest_Bader_charge_e": 1.52}}], "lowest_form": {"segregation_energy_eV": {"r²SCAN": 0.05, "PBEsol": 0.04, "RPBE": 0.03}, "agreement": "In r²SCAN, PBEsol and RPBE the value is within 0.05 eV of zero."}, "cohesion": {"method": "The cell is parted at the weakest cut that was found for the clean boundary (others may be as weak) by 13 Å of vacuum, with a dipole correction, and relaxed. The change in the work of separation is the guest's energy on the faces less that in its lowest form at the boundary (Rice and Wang's measure), so a positive one strengthens it and a negative one embrittles it. This is ideal brittle parting, with no plasticity, and it matters only as far as the guest gathers there. r²SCAN relaxed 2 of the potential's forms on the faces.", "lab_check": "This sort passed its lab check, of the sign of a guest's effect on cohesion in metals. Most of those measurements are loose, and the size of the change is unchecked.", "with_the_guest_in_its_lowest_form_on_or_just_under_either_face": {"form": "in place of Cu, 0.5 Å beyond the outermost plane of a face", "r²SCAN": {"site_without_the_guest": {"neighbours": "9 Cu at a mean 2.52 Å"}, "guest_off_that_site_A": 0.46, "guest_to_neighbours_A": {"Cu": [2.64, 2.64, 2.64, 2.64, 2.64, 2.64, 2.84, 2.84, 2.84]}, "largest_move_of_the_host_A": 0.08, "guest_Bader_charge_e": 1.45, "change_in_work_function_eV": -0.44, "segregation_energy_eV": -0.38}, "change_in_work_of_separation_eV_per_guest": {"r²SCAN": -0.42, "PBEsol": -0.37, "RPBE": -0.04}, "at_this_coverage": {"r²SCAN": {"J_m2": -0.1, "percent_of_the_clean_work": -3.2}}, "agreement": "In r²SCAN and PBEsol it lowers the work of separation of the boundary. In RPBE the value is within 0.05 eV of zero. They span 0.38 eV, or 90% of the largest."}, "with_the_guest_left_where_that_cut_finds_it": "the same form"}, "structure": {"about": "The lowest form at the boundary, relaxed in r²SCAN, in Å, from the guest outwards. The boundary is normal to z.", "cell": [[7.585, -4.379, 0.0], [7.585, 4.379, 0.0], [0.0, 0.0, 24.772]], "atoms": "Zr 0.00 0.00 0.00; Cu 1.31 -2.27 -0.01; Cu 2.62 0.00 -0.01; Cu -1.31 2.27 -0.01; Cu -2.62 0.00 -0.01; Cu 1.31 2.27 -0.01; Cu -1.31 -2.27 -0.01; Cu 1.31 -0.76 2.15; Cu -0.01 1.53 2.15; Cu -1.33 -0.76 2.15; Cu -1.31 0.76 -2.17; Cu 1.32 0.75 -2.17; Cu 0.01 -1.52 -2.17; Cu 2.50 1.45 2.07; Cu 0.00 -2.89 2.07; Cu 0.00 2.89 -2.08; Cu -2.50 -1.45 -2.08; Cu -2.51 1.45 2.07; Cu 2.51 -1.45 -2.08; Cu 0.00 0.00 4.15; Cu 0.00 4.38 -0.01; Cu -3.79 -2.19 -0.01; Cu 3.79 -2.19 -0.01; Cu 3.81 -0.74 2.07; Cu -3.81 0.74 -2.09; Cu -3.82 -0.74 2.08; Cu 3.82 0.74 -2.10; Cu 0.01 1.46 -4.18; Cu -1.26 -0.73 -4.18; Cu 1.27 -0.74 -4.18; Cu 1.28 2.20 4.17; Cu -1.26 -2.21 4.17; Cu 2.55 0.01 4.17; Cu 1.27 -2.21 4.17; Cu -1.28 2.20 4.17; Cu -2.54 0.01 4.17; Cu 5.06 0.00 -0.01; Cu -5.06 0.00 -0.01; Cu -2.55 1.47 -4.19; Cu 2.56 1.47 -4.19; Cu 0.01 -2.96 -4.19; Cu 5.03 1.45 2.07; Cu -5.03 -1.45 -2.09; Cu -5.04 1.45 2.07; Cu 5.04 -1.45 -2.09; Cu -1.26 3.63 -4.15; Cu -3.78 -0.73 -4.15; Cu 1.27 3.63 -4.15; Cu -2.51 -2.92 -4.15; Cu 3.79 -0.73 -4.15; Cu 0.00 4.37 4.14; Cu -3.79 -2.19 4.14; Cu 3.79 -2.19 4.14; Cu 0.01 -0.01 -6.23; Cu -1.26 0.73 6.21; Cu 1.27 0.73 6.21; Cu 0.01 -1.47 6.21; Cu -5.06 0.00 4.14; Cu 5.06 0.00 4.14; Cu 6.32 -0.70 2.08; Cu -6.32 -0.70 2.07; Cu -6.32 0.70 -2.10; Cu 6.33 0.70 -2.09; Cu -5.06 1.46 -4.15; Cu -1.25 2.18 -6.22; Cu -2.52 0.00 -6.22; Cu 1.28 2.18 -6.22; Cu -1.25 -2.20 -6.22; Cu 2.54 0.00 -6.22; Cu 1.28 -2.20 -6.22; Cu 0.01 2.91 6.21; Cu -2.52 -1.46 6.21; Cu 2.53 -1.46 6.21; Cu -2.53 2.92 6.21; Cu -3.79 0.73 6.21; Cu 3.80 0.73 6.21; Cu 0.01 4.36 -6.23; Cu -3.77 -2.19 -6.23; Cu -3.79 2.19 -6.23; Cu -5.04 -0.01 -6.22; Cu 5.07 -0.01 -6.22; Cu -5.04 -1.46 6.21; Cu 0.01 1.45 8.27; Cu -1.26 -0.74 8.27; Cu 1.27 -0.73 8.26; Cu -1.25 0.72 -8.28; Cu 1.28 0.72 -8.28; Cu 0.02 -1.47 -8.28; Cu -2.52 1.45 8.26; Cu 2.54 1.46 8.26; Cu 0.01 -2.93 8.26; Cu -2.51 -1.47 -8.28; Cu 0.02 2.91 -8.28; Cu 2.54 -1.47 -8.28; Cu -6.32 0.72 6.21; Cu 6.33 0.72 6.21; Cu -1.26 3.64 8.27; Cu -3.78 -0.73 8.27; Cu 1.27 3.64 8.26; Cu -2.52 -2.92 8.26; Cu -3.78 0.72 -8.28; Cu -2.51 2.91 -8.28; Cu 3.80 -0.73 8.26; Cu 3.81 0.72 -8.28; Cu -5.05 1.46 8.26; Cu -5.04 -1.47 -8.28; Cu 0.01 -0.01 10.32; Cu -6.30 0.72 -8.28; Cu 0.02 1.45 -10.34; Cu -1.24 -0.74 -10.34; Cu 1.29 -0.74 -10.34; Cu 6.34 0.72 -8.28; Cu -2.52 -0.01 10.32; Cu -1.25 2.18 10.32; Cu -1.25 -2.20 10.32; Cu 1.28 2.18 10.32; Cu 2.54 -0.01 10.32; Cu 1.27 -2.20 10.32; Cu -2.51 1.45 -10.34; Cu 0.02 -2.93 -10.34; Cu 2.55 1.45 -10.34; Cu -1.24 3.64 -10.34; Cu -3.77 -0.74 -10.34; Cu -2.51 -2.93 -10.34; Cu 3.82 -0.74 -10.34; Cu -3.78 2.18 10.32; Cu 0.01 4.37 10.32; Cu -3.78 -2.20 10.32; Cu -5.05 -0.01 10.32; Cu 5.07 -0.01 10.32; Cu -5.03 1.45 -10.34; Cu -6.30 -0.74 -10.34; Cu -1.25 0.72 12.37; Cu 0.02 -1.47 12.37; Cu 1.28 0.72 12.37; Cu -2.51 -1.47 12.38; Cu 0.02 2.91 12.38; Cu 2.54 -1.47 12.37; Cu -3.78 0.72 12.37; Cu -2.51 2.91 12.37; Cu 2.54 2.91 12.37; Cu 3.81 0.72 12.38; Cu -6.30 0.72 12.38; Cu 6.34 0.72 12.37"}, "run_times": ["relaxations with the learned potential PET-MAD, which propose the guest's sites, 3 runs (108 to 144 atoms): 88 to 405 s each on 16 vCPUs (AMD EPYC).", "r²SCAN relaxation, 8 runs (108 to 144 atoms): 95 to 396 s each on 8 vCPUs (AMD EPYC).", "r²SCAN single point, with a search for lower electronic states, in the DFT code, 6 runs (108 to 144 atoms): 354 to 921 s each on 16 vCPUs (AMD EPYC).", "PBEsol stresses of the perfect crystal, for its lattice, in the DFT code (1 atoms): 4 s on 16 vCPUs (AMD EPYC).", "PBEsol single point, with a search for lower electronic states, in the DFT code, 2 runs (108 atoms): 319 to 585 s each on 8 vCPUs (AMD EPYC).", "RPBE stresses of the perfect crystal, for its lattice, in the DFT code (1 atoms): 5 s on 16 vCPUs (AMD EPYC).", "RPBE single point, with a search for lower electronic states, in the DFT code, 2 runs (108 atoms): 466 to 680 s each on 8 vCPUs (AMD EPYC, Intel Xeon).", "PBEsol single point, with a search for lower electronic states, in the DFT code, 2 runs (144 atoms): 351 to 651 s each on 16 vCPUs (AMD EPYC).", "RPBE single point, with a search for lower electronic states, in the DFT code, 2 runs (144 atoms): 362 to 457 s each on 16 vCPUs (AMD EPYC, Intel Xeon).", "r²SCAN relaxation, 4 runs (144 atoms): 144 to 339 s each on 16 vCPUs (AMD EPYC, Intel Xeon).", "r²SCAN single point, with a search for lower electronic states, in the DFT code (144 atoms): 86 s on one H200.", "PBEsol single point, with a search for lower electronic states, in the DFT code, 2 runs (144 atoms): 35 to 38 s each on one H200.", "RPBE single point, with a search for lower electronic states, in the DFT code, 2 runs (144 atoms): 42 to 54 s each on one H200."]}